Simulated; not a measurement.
{"material": "amorphous Si₅₇Al₄₃ oxynitride with 33% N", "family": "silicate, aluminate and oxynitride glasses", "design": {"Al": 43, "Mg": 0, "Sr": 0, "La": 0, "Y": 0, "Sc": 0, "Ta": 0, "Ti": 0, "nitrogen": 33}, "nominal_atomic_percent": {"Si": 22.51, "Al": 16.98, "O": 40.54, "N": 19.97}, "method": "One small cell of this glass, which a learned potential quenched from the melt. r²SCAN in the DFT code relaxed the atoms without spin, in a cell whose volume the potential had set, and HSE06 was run on the result. A gap lies between a cell's highest filled and lowest empty levels at Γ, so tail and defect states count. The formation energy is from the elements' crystals and O₂ and N₂ molecules, with no correction. The quench is many orders of magnitude faster than any real melt's, and the glass has no hydrogen or pores, so a deposited film may be denser or lighter. This composition may crystallise, unmix or lose nitrogen when it is really melted.", "check_against_measurements": "None of these values has been checked against measurements.", "atoms_in_the_cell": {"Al": 14, "N": 16, "O": 33, "Si": 18}, "shows_crystalline_order": false, "formation_energy_ev_per_atom": -2.31, "r2scan_gap_ev": 3.729, "hse06_gap_ev": 4.674, "relaxation": {"converged": true, "steps": 6, "energy_change_ev": -0.131, "largest_force_left_ev_per_angstrom": 0.039}, "structure_from_the_learned_potential": {"cubic_cell_side_angstrom": 9.931, "positions_angstrom": {"Al": [[8.409, 8.923, 2.165], [7.905, 7.706, 9.086], [7.536, 1.041, 8.631], [0.212, 1.097, 6.434], [3.152, 7.033, 3.942], [7.879, 2.574, 6.249], [3.306, 6.299, 7.057], [5.39, 6.263, 9.352], [1.723, 9.318, 2.658], [4.566, 4.482, 5.052], [8.151, 5.97, 1.638], [3.238, 1.926, 3.987], [5.161, 1.737, 6.442], [0.09, 1.372, 3.506]], "N": [[6.904, 9.191, 8.604], [3.502, 9.184, 2.036], [5.07, 7.216, 7.625], [6.468, 2.34, 7.717], [3.696, 2.883, 5.604], [4.057, 9.604, 9.186], [8.977, 7.709, 0.848], [6.588, 8.979, 2.782], [5.003, 3.789, 3.348], [4.806, 1.103, 3.484], [2.472, 4.699, 7.678], [3.841, 2.329, 8.153], [1.387, 6.078, 0.089], [3.929, 7.032, 0.197], [9.905, 6.66, 5.826], [3.036, 5.794, 2.624]], "O": [[3.454, 5.902, 5.303], [9.739, 5.108, 8.142], [6.931, 6.256, 2.917], [9.818, 7.856, 8.416], [6.667, 7.507, 5.326], [2.413, 1.45, 0.549], [5.823, 5.098, 6.052], [1.433, 2.184, 6.948], [8.244, 4.297, 1.1], [0.061, 2.46, 2.013], [6.947, 6.537, 0.108], [8.157, 1.658, 0.238], [7.706, 6.461, 7.418], [5.416, 4.622, 8.861], [7.384, 2.302, 2.683], [2.502, 3.063, 2.567], [1.085, 3.519, 9.854], [5.033, 0.011, 6.669], [0.503, 9.351, 6.254], [9.282, 1.763, 4.996], [1.654, 8.667, 0.544], [4.41, 8.219, 4.156], [1.448, 7.813, 3.756], [3.565, 4.397, 0.74], [2.182, 7.581, 7.252], [6.461, 2.271, 5.143], [5.108, 2.142, 0.249], [9.869, 9.866, 2.483], [8.455, 4.213, 6.058], [9.603, 5.869, 2.971], [8.655, 8.056, 3.821], [8.738, 1.403, 7.391], [1.813, 0.887, 3.764]], "Si": [[0.67, 7.906, 6.879], [9.912, 6.961, 4.087], [5.351, 3.056, 8.769], [6.267, 6.55, 6.543], [2.895, 5.943, 0.923], [8.986, 5.514, 6.781], [4.894, 9.366, 3.057], [3.788, 1.326, 9.555], [6.959, 7.611, 3.755], [3.403, 8.604, 0.47], [3.727, 4.263, 2.375], [2.738, 3.09, 7.07], [1.224, 4.812, 8.854], [8.316, 2.748, 1.389], [5.289, 9.038, 7.995], [1.542, 2.671, 1.19], [5.981, 2.335, 3.537], [0.537, 7.559, 0.043]]}}, "structure_relaxed_by_dft": {"cubic_cell_side_angstrom": 9.931, "positions_angstrom": {"Al": [[8.395, 8.934, 2.169], [7.88, 7.739, 9.134], [7.532, 1.056, 8.607], [0.206, 1.112, 6.42], [3.162, 7.049, 3.959], [7.858, 2.606, 6.264], [3.312, 6.304, 7.067], [5.393, 6.267, 9.351], [1.727, 9.298, 2.626], [4.574, 4.475, 5.057], [8.146, 5.951, 1.66], [3.249, 1.941, 3.975], [5.151, 1.743, 6.46], [0.116, 1.373, 3.492]], "N": [[6.903, 9.216, 8.601], [3.512, 9.154, 2.04], [5.079, 7.222, 7.634], [6.463, 2.362, 7.708], [3.699, 2.88, 5.612], [4.062, 9.598, 9.189], [8.964, 7.707, 0.869], [6.573, 8.959, 2.782], [5.004, 3.796, 3.348], [4.807, 1.113, 3.462], [2.484, 4.7, 7.678], [3.842, 2.327, 8.158], [1.374, 6.071, 0.083], [3.923, 7.019, 0.188], [9.905, 6.666, 5.824], [3.086, 5.831, 2.618]], "O": [[3.466, 5.903, 5.307], [9.737, 5.082, 8.126], [6.925, 6.243, 2.926], [9.808, 7.86, 8.423], [6.653, 7.49, 5.327], [2.442, 1.479, 0.573], [5.802, 5.084, 6.096], [1.425, 2.196, 6.939], [8.234, 4.284, 1.083], [0.081, 2.464, 2.0], [6.942, 6.544, 0.118], [8.168, 1.645, 0.229], [7.701, 6.429, 7.417], [5.408, 4.616, 8.911], [7.386, 2.29, 2.657], [2.5, 3.092, 2.581], [1.066, 3.508, 9.831], [5.023, 0.024, 6.678], [0.502, 9.359, 6.27], [9.308, 1.771, 4.97], [1.652, 8.623, 0.584], [4.385, 8.265, 4.198], [1.437, 7.803, 3.75], [3.499, 4.376, 0.737], [2.179, 7.581, 7.259], [6.461, 2.276, 5.132], [5.145, 2.102, 0.233], [9.871, 9.867, 2.473], [8.469, 4.223, 6.016], [9.604, 5.839, 2.98], [8.654, 8.039, 3.799], [8.736, 1.431, 7.372], [1.831, 0.882, 3.741]], "Si": [[0.667, 7.91, 6.879], [9.906, 6.944, 4.08], [5.348, 3.055, 8.779], [6.268, 6.542, 6.561], [2.887, 5.942, 0.918], [8.982, 5.512, 6.762], [4.891, 9.37, 3.079], [3.797, 1.32, 9.548], [6.97, 7.598, 3.759], [3.411, 8.595, 0.467], [3.729, 4.284, 2.376], [2.738, 3.081, 7.077], [1.224, 4.813, 8.84], [8.327, 2.743, 1.373], [5.297, 9.036, 7.981], [1.564, 2.703, 1.183], [5.988, 2.336, 3.529], [0.515, 7.547, 0.053]]}}, "run_times": ["a learned potential's quench at 7 K/ps in LAMMPS, 4 melts to a run, 4 runs (400 atoms): 4,611 to 5,415 s each on 4 vCPUs (AMD EPYC).", "a learned potential's quench of 6 small cells in LAMMPS (81 atoms): 359 s on 4 vCPUs (AMD EPYC).", "r²SCAN relaxation, 6 runs (81 atoms): 28 to 59 s each on 16 vCPUs (AMD EPYC, Intel Xeon).", "r²SCAN single point, 6 runs (81 atoms): 6 to 12 s each on 16 vCPUs (AMD EPYC, Intel Xeon).", "HSE06 single point, 6 runs (81 atoms): 13 to 23 s each on 16 vCPUs (AMD EPYC, Intel Xeon)."]}